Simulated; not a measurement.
{"series": "The 180° wall on (010), with the tetragonal pattern reversed and the polar layers in register, which is locally Pbca, moving so that the threefold oxygens pass through the cations' plane, into the next tetrahedron along c, with a vacancy of O, with a charge of +1, at (0.25, 0.25, 0.25) of the non-polar parent's cell, in a supercell of 168 sites", "what_changes": "the crystal", "about": "These values are gathered from the members' own records, and the series may have further members that aren't given here. A pair of members is compared in the methods that have both. The methods disagree on it if two put it in opposite orders, each by more than any stated margin, and it's otherwise too close to tell if one is within that margin. Signs are counted likewise. A percentage is null where the mean size is within the margin. Agreement between methods doesn't show that they're right.", "quantities": [{"quantity": "the defect's binding energy to the wall, in eV", "methods_and_checks": ["Plane-wave PAW DFT at 0 K in the DFT code. The structures are r²SCAN+rVV10's, and the other methods are single points on those, scaled to their own lattices. No measured binding energy was found. In cells of 1.5 to 2.25 times the area, those of 54 cases in wurtzites changed on average by 7% of their mean size (one more took another form), three in PbTiO₃ by 27% and nine in HfO₂ by 23%."], "members": [{"member": "HfO₂", "r²SCAN+rVV10": -0.002, "r²SCAN": -0.003, "PBEsol": -0.001, "LDA": -0.001, "HSE06": -0.003}, {"member": "Hf₀.₅Zr₀.₅O₂ (ordered, in planes that alternate along c)", "r²SCAN+rVV10": -0.001, "r²SCAN": -0.001, "PBEsol": -0.001, "LDA": -0.001, "HSE06": 0.0}], "agreement": {"margin": 0.02, "all methods": {"on_each_member's_sign": {"agree": 0, "disagree": 0, "too_close_to_tell": 2}, "on_each_pair's_order": {"agree": 0, "disagree": 0, "too_close_to_tell": 1}}, "r²SCAN against r²SCAN+rVV10": {"on_each_member's_sign": {"agree": 0, "disagree": 0, "too_close_to_tell": 2}, "on_each_pair's_order": {"agree": 0, "disagree": 0, "too_close_to_tell": 1}, "mean_difference": -0.0005, "mean_absolute_difference_as_percent_of_the_mean_size": null, "mean_absolute_difference_in_changes_between_members_as_percent_of_their_mean_size": null}, "PBEsol against r²SCAN+rVV10": {"on_each_member's_sign": {"agree": 0, "disagree": 0, "too_close_to_tell": 2}, "on_each_pair's_order": {"agree": 0, "disagree": 0, "too_close_to_tell": 1}, "mean_difference": 0.0005, "mean_absolute_difference_as_percent_of_the_mean_size": null, "mean_absolute_difference_in_changes_between_members_as_percent_of_their_mean_size": null}, "LDA against r²SCAN+rVV10": {"on_each_member's_sign": {"agree": 0, "disagree": 0, "too_close_to_tell": 2}, "on_each_pair's_order": {"agree": 0, "disagree": 0, "too_close_to_tell": 1}, "mean_difference": 0.0005, "mean_absolute_difference_as_percent_of_the_mean_size": null, "mean_absolute_difference_in_changes_between_members_as_percent_of_their_mean_size": null}, "HSE06 against r²SCAN+rVV10": {"on_each_member's_sign": {"agree": 0, "disagree": 0, "too_close_to_tell": 2}, "on_each_pair's_order": {"agree": 0, "disagree": 0, "too_close_to_tell": 1}, "mean_difference": 0.0, "mean_absolute_difference_as_percent_of_the_mean_size": null, "mean_absolute_difference_in_changes_between_members_as_percent_of_their_mean_size": null}}}, {"quantity": "the barrier of the step through the defect, as the mean of its two directions, less the clean wall's, in eV", "methods_and_checks": ["Plane-wave PAW DFT at 0 K in the DFT code. The structures are r²SCAN+rVV10's, and the other methods are single points on those, scaled to their own lattices. These barriers are for a periodic cell, and none has been checked against a measurement. In AlN eight defects' effects on one changed by 100% of their mean size, on average, in a cell of twice the area."], "members": [{"member": "HfO₂", "r²SCAN+rVV10": 0.218, "r²SCAN": 0.228, "PBEsol": 0.191, "LDA": 0.178, "HSE06": 0.226}, {"member": "Hf₀.₅Zr₀.₅O₂ (ordered, in planes that alternate along c)", "r²SCAN+rVV10": 0.208, "r²SCAN": 0.219, "PBEsol": 0.183, "LDA": 0.17, "HSE06": 0.221}], "agreement": {"margin": 0.02, "all methods": {"on_each_member's_sign": {"agree": 2, "disagree": 0}, "on_each_pair's_order": {"agree": 0, "disagree": 0, "too_close_to_tell": 1}}, "r²SCAN against r²SCAN+rVV10": {"on_each_member's_sign": {"agree": 2, "disagree": 0}, "on_each_pair's_order": {"agree": 0, "disagree": 0, "too_close_to_tell": 1}, "mean_difference": 0.0105, "mean_absolute_difference_as_percent_of_the_mean_size": 4.9, "mean_absolute_difference_in_changes_between_members_as_percent_of_their_mean_size": null}, "PBEsol against r²SCAN+rVV10": {"on_each_member's_sign": {"agree": 2, "disagree": 0}, "on_each_pair's_order": {"agree": 0, "disagree": 0, "too_close_to_tell": 1}, "mean_difference": -0.026, "mean_absolute_difference_as_percent_of_the_mean_size": 12.2, "mean_absolute_difference_in_changes_between_members_as_percent_of_their_mean_size": null}, "LDA against r²SCAN+rVV10": {"on_each_member's_sign": {"agree": 2, "disagree": 0}, "on_each_pair's_order": {"agree": 0, "disagree": 0, "too_close_to_tell": 1}, "mean_difference": -0.039, "mean_absolute_difference_as_percent_of_the_mean_size": 18.3, "mean_absolute_difference_in_changes_between_members_as_percent_of_their_mean_size": null}, "HSE06 against r²SCAN+rVV10": {"on_each_member's_sign": {"agree": 2, "disagree": 0}, "on_each_pair's_order": {"agree": 0, "disagree": 0, "too_close_to_tell": 1}, "mean_difference": 0.0105, "mean_absolute_difference_as_percent_of_the_mean_size": 4.9, "mean_absolute_difference_in_changes_between_members_as_percent_of_their_mean_size": null}}}, {"quantity": "the highest climb to pass the defect, in the harder direction, less the clean wall's barrier, in eV", "methods_and_checks": ["Plane-wave PAW DFT at 0 K in the DFT code. The structures are r²SCAN+rVV10's, and the other methods are single points on those, scaled to their own lattices. These barriers are for a periodic cell, and none has been checked against a measurement. In AlN eight defects' effects on one changed by 100% of their mean size, on average, in a cell of twice the area."], "members": [{"member": "HfO₂", "r²SCAN+rVV10": 0.26, "r²SCAN": 0.275, "PBEsol": 0.225, "LDA": 0.208, "HSE06": 0.276}, {"member": "Hf₀.₅Zr₀.₅O₂ (ordered, in planes that alternate along c)", "r²SCAN+rVV10": 0.244, "r²SCAN": 0.259, "PBEsol": 0.214, "LDA": 0.198, "HSE06": 0.265}], "agreement": {"margin": 0.02, "all methods": {"on_each_member's_sign": {"agree": 2, "disagree": 0}, "on_each_pair's_order": {"agree": 0, "disagree": 0, "too_close_to_tell": 1}}, "r²SCAN against r²SCAN+rVV10": {"on_each_member's_sign": {"agree": 2, "disagree": 0}, "on_each_pair's_order": {"agree": 0, "disagree": 0, "too_close_to_tell": 1}, "mean_difference": 0.015, "mean_absolute_difference_as_percent_of_the_mean_size": 6.0, "mean_absolute_difference_in_changes_between_members_as_percent_of_their_mean_size": null}, "PBEsol against r²SCAN+rVV10": {"on_each_member's_sign": {"agree": 2, "disagree": 0}, "on_each_pair's_order": {"agree": 0, "disagree": 0, "too_close_to_tell": 1}, "mean_difference": -0.0325, "mean_absolute_difference_as_percent_of_the_mean_size": 12.9, "mean_absolute_difference_in_changes_between_members_as_percent_of_their_mean_size": null}, "LDA against r²SCAN+rVV10": {"on_each_member's_sign": {"agree": 2, "disagree": 0}, "on_each_pair's_order": {"agree": 0, "disagree": 0, "too_close_to_tell": 1}, "mean_difference": -0.049, "mean_absolute_difference_as_percent_of_the_mean_size": 19.4, "mean_absolute_difference_in_changes_between_members_as_percent_of_their_mean_size": null}, "HSE06 against r²SCAN+rVV10": {"on_each_member's_sign": {"agree": 2, "disagree": 0}, "on_each_pair's_order": {"agree": 0, "disagree": 0, "too_close_to_tell": 1}, "mean_difference": 0.0185, "mean_absolute_difference_as_percent_of_the_mean_size": 7.3, "mean_absolute_difference_in_changes_between_members_as_percent_of_their_mean_size": null}}}]}